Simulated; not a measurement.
{"formula": "Ca5Bi3H", "space_group": "P6_3/mcm", "property": "band gap", "method": {"name": "HSE06, without phonons or spin–orbit coupling, but for the values that name the coupling", "program": "dft", "known_error": "In our tests on 27 semiconductors to which it gave under 1 eV, HSE06 missed the measured gap by 0.2 eV on average."}, "notes": ["The change that spin–orbit coupling makes to the gap is from HSE06 made self-consistent with it.", "The gap with the coupling is the one to compare with measurement.", "In our tests on 16 gaps under 4 eV, HSE06 with the coupling was 0.2 eV narrower than measured on average, and it can be 1 eV narrower in an ionic crystal.", "The remaining notes are on the crystal's structure and ground state.", "The ground state's two gaps alone don't show whether spin–orbit coupling has inverted the bands."], "caution": "Some of these results are doubtful; see the notes after them.", "structure": {"cell": {"a": 9.106, "c": 6.915}, "sites": [["Ca", "4d", "1/3", "2/3", 0], ["Ca", "6g", 0.2412, 0, 0.25], ["Bi", "6g", 0.609, 0, 0.25], ["H", "2b", 0, 0, 0]], "relaxed_in": "r²SCAN+rVV10", "starting_structure": "a guess, made by putting other elements into another crystal's structure, and relaxing or resizing it with learned potentials"}, "values": {"band_gap_eV": 0.3, "gap_type": "direct", "valence_top_at": "Γ", "conduction_bottom_at": "Γ", "least_direct_gap_eV": 0.3, "band_gap_with_spin_orbit_eV": 0.16, "least_direct_gap_with_spin_orbit_eV": 0.16}, "ground_state": {"method": "r²SCAN+rVV10", "program": "dft", "energy_above_hull_meV_per_atom": 0, "band_gap_eV": 0.15, "band_gap_with_spin_orbit_eV": 0.05, "magnetic_order": "none"}, "notes_on_the_results": {"notes": ["In so narrow a gap the coupling may have inverted the bands, which this calculation doesn't check."]}, "run_times": {"this_property": ["HSE06 single point with band energies, 9 runs (18 atoms): from 37 s (12 k-points, bands at 3 k-points) to 69 s (36 k-points, bands at 2 k-points) on 16 vCPUs (Intel Xeon), summing to 8.1 min.", "HSE06+SOC single point with band energies, 3 runs (18 atoms, 3×3×3 k-mesh): from 6.1 min to 13 min (both of those: bands at 3 k-points) on 16 vCPUs (Intel Xeon), summing to 26 min.", "Together these used 9.0 vCPU-hours."]}}